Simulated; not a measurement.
{"property": "nucleation of a metal on a surface: a small cluster, flat against heaped", "metal": "Cu", "atoms": 2, "substrate": "Cu(100)", "series": ["Cu clusters on Cu(100), by the number of atoms", "Clusters of 2 atoms on Cu(100), by the metal", "Clusters of 2 Cu atoms, by the substrate"], "slab": "The slab was cut from the bulk crystal, and its lowest 32 atoms are held. Its cell has 80 atoms.", "method": "Plane-wave PAW DFT, with a dipole correction, a 3×3 k-mesh and 0.15 eV of Gaussian smearing, from which the energies are extrapolated to none. r²SCAN+rVV10 (cutoff 450 eV) chose the structures. RPBE (420 eV) and PBEsol (420 eV) relaxed those again wherever they give a value, with no wider search. Each of these has its own lattice constant. In the DFT code each final energy had a search for lower electronic states with collinear spins, which doesn't try every magnetic order. There is no spin–orbit, zero-point or thermal term, and no vibrations were calculated. The free atom is in each method's lowest state, which needn't be the real atom's.", "search": "The learned potentials PET-MAD-S v1.6.0 and PET-OMat-S v1.0.0 (with D3) relaxed 200 random, grown and altered starts, and any that split or came within 4.3 Å of its periodic image was dropped. r²SCAN+rVV10 at 450 eV on a 2×2 k-mesh shifted off Γ began to relax 5 of their low structures, and went on with 2, of which 1 had the full settings. A potential also chose some of the relaxations' steps, but every structure here ends on DFT's own forces (at most 0.06 eV/Å, or 0.08 in the other relaxed methods).", "definitions": "A cluster is heaped if an atom sits on top of others, or stands over 1.2 Å above one and clearly further from the slab, so an upright one counts. Any other is called flat, and can be tilted, puckered or even three-dimensional. Either may be a saddle. One under which a bond of the slab has parted counts apart, as reacted. Reactions, alloying and defects weren't searched for. But for their difference, the energies are of the lower of flat and heaped, and a positive binding is a gain.", "known_errors": "This method missed our own marks against measurements. In r²SCAN+rVV10, dimers' binding on metals had a median error of 47% (0.09 eV; always guessing the measured median gives 34%), too strong in 6 of 14, with the right sign in 10 of 11 changes over 0.1 eV. Lone atoms' binding, nearly all on metals, had a median error of 26% (0.53 eV; always guessing the measured median gives 15%), too strong in 21 of 26, with the right sign in 48 of 62 changes over 0.1 eV. Whether the flat cluster of six is the lower gave the observed wetting in 50 of 59 pairs, and wrongly said 'wets' in 9 and 'does not wet' in 0, while guessing that metals alone are wetted gets 50. No nitride, silica or passivated face was among these. A search of twice the effort from another seed, on 25 random pairs of this sort, ended over 0.1 eV lower for 8 of 129 structures and as much higher for 1 (by at most 1.2 eV, or 11% of that one's binding against free atoms). It found 6 forms that the first hadn't, and missed 3. With a denser mesh (and a metal one layer thicker) or a wider sheet, the binding per atom of 12 clusters of four against free atoms moved by at most 0.09 eV (2%). Heaped less flat moved by at most 0.11 eV (10% of its mean size), but for one case whose new search missed the lowest heap, by 2.0 eV.", "energies_eV": {"binding per atom, against lone adatoms": {"r²SCAN+rVV10": 0.18, "RPBE": 0.15, "PBEsol": 0.19}, "binding of the last atom, against a lone adatom": {"r²SCAN+rVV10": 0.37, "RPBE": 0.29, "PBEsol": 0.37}, "energy per atom over the bulk metal": {"r²SCAN+rVV10": 0.54, "RPBE": 0.4, "PBEsol": 0.53}, "binding per atom, against free atoms": {"r²SCAN+rVV10": 3.6, "RPBE": 2.64, "PBEsol": 3.55}}, "agreement_on_the_sign": {"binding per atom, against lone adatoms": "all 3 methods agree"}, "forms_not_found": {"heaped": "Of the heaped structures that r²SCAN+rVV10 followed, 1 fell apart."}, "structures_in_r²SCAN+rVV10": {"surface_cell_ang": [[10.07, 0.0], [0.0, 10.07]], "flat": {"shape": "a line", "raised_atoms": 0, "distances_between_neighbours_ang": [2.44], "each_atom's_nearest_in_the_slab_ang": ["Cu 2.39, Cu 2.39, Cu 2.42, Cu 2.42", "Cu 2.39, Cu 2.39, Cu 2.42, Cu 2.42"], "heights_over_the_clean_slab's_highest_atom_but_H_ang": [1.61, 1.61], "largest_move_of_a_slab_atom_but_H_ang": 0.08, "bader_charge_e": -0.06, "atoms'_Hirshfeld_moments_muB": [0.0, 0.0], "moment_of_the_cell_muB": 0.0, "work_function_eV": 4.47, "binding_within_the_cluster_lifted_off_and_frozen_eV": 2.03, "binding_of_that_frozen_cluster_to_the_slab_eV": 5.16, "distance_to_its_periodic_image_ang": 7.6, "atoms_from_its_middle_ang": ["Cu 0.00 -1.22 0.00", "Cu 0.00 1.22 0.00"], "nearest_slab_atoms_ang": ["Cu -1.33 0.00 -1.56", "Cu 1.33 0.00 -1.56", "Cu -1.27 2.54 -1.57", "Cu -1.27 -2.54 -1.57", "Cu 1.27 -2.54 -1.57", "Cu 1.27 2.54 -1.57", "Cu 0.00 1.25 -3.34", "Cu 0.00 -1.25 -3.34"]}}, "lone_adatom": {"binding_against_the_free_atom_eV": {"r²SCAN+rVV10": 3.41, "RPBE": 2.49, "PBEsol": 3.36}, "in_r²SCAN+rVV10": {"each_atom's_nearest_in_the_slab_ang": ["Cu 2.38, Cu 2.38, Cu 2.38, Cu 2.38"], "heights_over_the_clean_slab's_highest_atom_but_H_ang": [1.57], "largest_move_of_a_slab_atom_but_H_ang": 0.04, "bader_charge_e": -0.02, "atoms'_Hirshfeld_moments_muB": [0.0], "moment_of_the_cell_muB": 0.0, "work_function_eV": 4.44}}, "free_atom's_unpaired_electrons": {"r²SCAN+rVV10": 1.0, "RPBE": 1.0, "PBEsol": 1.0}, "bulk_metal_cohesive_energy_eV": {"r²SCAN+rVV10": 4.14, "RPBE": 3.04, "PBEsol": 4.08}, "clean_slab_in_r²SCAN+rVV10": {"work_function_eV": 4.6}, "run_times": ["search for a cluster's structures on the learned potential PET-MAD-S v1.6.0, 2 runs (81 to 82 atoms): 90 to 308 s each on 8 vCPUs (Intel Xeon).", "search for a cluster's structures on the learned potential PET-OMat-S v1.0.0, 2 runs (81 to 82 atoms): 56 to 131 s each on 8 vCPUs (AMD EPYC, Intel Xeon).", "r²SCAN+rVV10 points of a first look at a cluster (first steps chosen on PET-MAD-S v1.6.0, corrected to them), in the DFT code, 3 runs (81 to 82 atoms): 49 to 53 s each on 8 vCPUs (AMD EPYC).", "r²SCAN+rVV10 points of a first look at a cluster (first steps chosen on PET-OMat-S v1.0.0, corrected to them), in the DFT code, 4 runs (81 to 82 atoms): 77 to 87 s each on 8 vCPUs (AMD EPYC).", "r²SCAN+rVV10 points that relax a cluster (first steps chosen on PET-OMat-S v1.0.0, corrected to them), in the DFT code (82 atoms): 289 s on 8 vCPUs (AMD EPYC).", "r²SCAN+rVV10 points that relax a cluster, with the search for lower states (first steps chosen on PET-MAD-S v1.6.0, corrected to them), in the DFT code, 2 runs (81 to 82 atoms): 385 to 394 s each on 16 vCPUs (AMD EPYC).", "RPBE points that relax a cluster, with the search for lower states (first steps chosen on PET-MAD-S v1.6.0, corrected to them), in the DFT code, 2 runs (81 to 82 atoms): 200 to 212 s each on 16 vCPUs (AMD EPYC).", "PBEsol points that relax a cluster, with the search for lower states (first steps chosen on PET-MAD-S v1.6.0, corrected to them), in the DFT code, 2 runs (81 to 82 atoms): 188 to 207 s each on 16 vCPUs (AMD EPYC).", "r²SCAN+rVV10 single points of a cluster lifted off its slab, with the search for lower states, in the DFT code (2 atoms): 26 s on 8 vCPUs (AMD EPYC).", "r²SCAN+rVV10 relaxation of a bulk metal in the DFT code (1 atoms): 8 s on 8 vCPUs (AMD EPYC).", "r²SCAN+rVV10 relaxation of a clean slab (80 atoms): 418 s on 16 vCPUs (AMD EPYC).", "test of whether clusters break a slab's bonds, on the learned potential PET-MAD-S v1.6.0 (84 atoms): 101 s on 4 vCPUs (AMD EPYC).", "test of whether clusters break a slab's bonds, on the learned potential PET-OMat-S v1.0.0 (84 atoms): 59 s on 4 vCPUs (AMD EPYC).", "RPBE relaxation of a bulk metal in the DFT code (1 atoms): 6 s on 8 vCPUs (AMD EPYC).", "RPBE relaxation of a clean slab, 2 runs (80 atoms): 22 to 231 s each on 16 vCPUs (AMD EPYC).", "PBEsol relaxation of a bulk metal in the DFT code (1 atoms): 7 s on 8 vCPUs (AMD EPYC).", "PBEsol relaxation of a clean slab, 2 runs (80 atoms): 21 to 212 s each on 16 vCPUs (AMD EPYC).", "r²SCAN+rVV10 single point of a clean slab, with the search for lower states, in the DFT code (80 atoms): 384 s on 16 vCPUs (AMD EPYC).", "r²SCAN+rVV10 states of a free atom in the DFT code (1 atoms): 31 s on 8 vCPUs (AMD EPYC).", "RPBE single point of a clean slab, with the search for lower states, in the DFT code (80 atoms): 235 s on 16 vCPUs (AMD EPYC).", "RPBE states of a free atom in the DFT code (1 atoms): 11 s on 8 vCPUs (AMD EPYC).", "PBEsol single point of a clean slab, with the search for lower states, in the DFT code (80 atoms): 212 s on 16 vCPUs (AMD EPYC).", "PBEsol states of a free atom in the DFT code (1 atoms): 11 s on 8 vCPUs (AMD EPYC)."]}